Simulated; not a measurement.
{"series": "Single impacts of C at 25 eV on bare monoclinic HfO₂(-111), along the normal", "what_changes": "the aim", "about": "These values are gathered from the members' own records, and the series may have further members that aren't given here. A pair of members is compared in the methods that have both. The methods disagree on it if two put it in opposite orders, each by more than any stated margin, and it's otherwise too close to tell if one is within that margin. Signs are counted likewise. A percentage is null where the mean size is within the margin. Agreement between methods doesn't show that they're right.", "quantities": [{"quantity": "the share of its energy that the projectile takes away, in %", "methods_and_checks": ["Each value is from one trajectory of a neutral atom into a slab at rest, by Born–Oppenheimer dynamics in VASP in the functional that is named. It hasn't been checked against measurements. The periodic cells are small, which can change what leaves and the damage. Such cells were tested against much larger ones with Ar, on a learned potential. Where either cell lost an atom off its top, both lost as many in about 70%. The counts of broken bonds differed by 28% of their mean. Bonds are judged by distance."], "members": [{"member": "a point 0.1 Å from the highest Hf atom", "note": "In r²SCAN: The C is reflected, and keeps 16.25 eV (65.0% of its energy). Nothing else leaves within 160 fs. Once relaxed, the slab's remaining atoms are within 0.3 Å of their places, and no bond between them is broken or new. Its own record lists a doubt.", "r²SCAN": 65.0, "PBEsol": 64.5, "RPBE": 65.5}, {"member": "point 1 of an evenly scattered sequence", "note": "In r²SCAN: The C stays, and once relaxed lies 0.3 Å beneath the host's top, bonded to 3 Hf and 1 O (1.30 to 2.67 Å). Nothing leaves within 232 fs. Once relaxed, atoms of the slab that have moved by over 1 Å: 1 O (it began 0.6 Å beneath the host's top). The furthest move is 1.16 Å. Bonds between its remaining atoms that are broken: 1 Hf–O. New ones: none. Its own record lists a doubt.", "r²SCAN": 0.0}]}, {"quantity": "the projectile's greatest depth beneath the host's highest atom, in Å", "methods_and_checks": ["Each value is from one trajectory of a neutral atom into a slab at rest, by Born–Oppenheimer dynamics in VASP in the functional that is named. It hasn't been checked against measurements."], "members": [{"member": "a point 0.1 Å from the highest Hf atom", "note": "Its own record lists a doubt.", "r²SCAN": -0.26, "PBEsol": -0.25, "RPBE": -0.24}, {"member": "point 1 of an evenly scattered sequence", "note": "Its own record lists a doubt.", "r²SCAN": 3.22}]}, {"quantity": "the greatest kinetic energy of any of the slab's atoms, in eV", "methods_and_checks": ["Each value is from one trajectory of a neutral atom into a slab at rest, by Born–Oppenheimer dynamics in VASP in the functional that is named. It hasn't been checked against measurements."], "members": [{"member": "a point 0.1 Å from the highest Hf atom", "note": "Its own record lists a doubt.", "r²SCAN": 5.7, "PBEsol": 5.78, "RPBE": 5.6}, {"member": "point 1 of an evenly scattered sequence", "note": "Its own record lists a doubt.", "r²SCAN": 7.51}]}, {"quantity": "the potential energy at the step with the greatest force on the projectile, in eV", "methods_and_checks": ["Single points in VASP on structures from one r²SCAN trajectory for each member, counted from the slab at rest and the projectile far away. All the methods share those structures, and what an impact leaves is partly chance, so their agreement doesn't make a jump between members a trend. No such energy has been checked against a measurement."], "members": [{"member": "a point 0.1 Å from the highest Hf atom", "note": "Its own record lists a doubt.", "r²SCAN": 22.13, "r²SCAN+rVV10": 22.03, "PBEsol": 21.07, "RPBE": 22.56}, {"member": "point 1 of an evenly scattered sequence", "note": "Its own record lists a doubt.", "r²SCAN": 9.16, "r²SCAN+rVV10": 9.03, "PBEsol": 8.12, "RPBE": 9.8}], "agreement": {"margin": 0.2, "all methods": {"on_each_member's_sign": {"agree": 2, "disagree": 0}, "on_each_pair's_order": {"agree": 1, "disagree": 0}}, "r²SCAN+rVV10 against r²SCAN": {"on_each_member's_sign": {"agree": 2, "disagree": 0}, "on_each_pair's_order": {"agree": 1, "disagree": 0}, "mean_difference": -0.115, "mean_absolute_difference_as_percent_of_the_mean_size": 0.7, "mean_absolute_difference_in_changes_between_members_as_percent_of_their_mean_size": 0.2}, "PBEsol against r²SCAN": {"on_each_member's_sign": {"agree": 2, "disagree": 0}, "on_each_pair's_order": {"agree": 1, "disagree": 0}, "mean_difference": -1.05, "mean_absolute_difference_as_percent_of_the_mean_size": 6.7, "mean_absolute_difference_in_changes_between_members_as_percent_of_their_mean_size": 0.2}, "RPBE against r²SCAN": {"on_each_member's_sign": {"agree": 2, "disagree": 0}, "on_each_pair's_order": {"agree": 1, "disagree": 0}, "mean_difference": 0.535, "mean_absolute_difference_as_percent_of_the_mean_size": 3.4, "mean_absolute_difference_in_changes_between_members_as_percent_of_their_mean_size": 1.6}}}, {"quantity": "the lasting energy of the relaxed slab and of all that left it, in eV", "methods_and_checks": ["Single points in VASP on structures from one r²SCAN trajectory for each member, counted from the slab at rest and the projectile far away. All the methods share those structures, and what an impact leaves is partly chance, so their agreement doesn't make a jump between members a trend. No such energy has been checked against a measurement. The periodic cells are small, which can change what leaves and the damage. Such cells were tested against much larger ones with Ar, on a learned potential. Where either cell lost an atom off its top, both lost as many in about 70%. The counts of broken bonds differed by 28% of their mean. Bonds are judged by distance."], "members": [{"member": "a point 0.1 Å from the highest Hf atom", "note": "Its own record lists a doubt.", "r²SCAN": 0.11, "r²SCAN+rVV10": 0.14, "PBEsol": 0.1, "RPBE": -0.04}, {"member": "point 1 of an evenly scattered sequence", "note": "Its own record lists a doubt.", "r²SCAN": -3.23, "r²SCAN+rVV10": -3.33, "PBEsol": -4.06, "RPBE": -3.13}], "agreement": {"margin": 0.3, "all methods": {"on_each_member's_sign": {"agree": 1, "disagree": 0, "too_close_to_tell": 1}, "on_each_pair's_order": {"agree": 1, "disagree": 0}}, "r²SCAN+rVV10 against r²SCAN": {"on_each_member's_sign": {"agree": 1, "disagree": 0, "too_close_to_tell": 1}, "on_each_pair's_order": {"agree": 1, "disagree": 0}, "mean_difference": -0.035, "mean_absolute_difference_as_percent_of_the_mean_size": 3.9, "mean_absolute_difference_in_changes_between_members_as_percent_of_their_mean_size": 3.9}, "PBEsol against r²SCAN": {"on_each_member's_sign": {"agree": 1, "disagree": 0, "too_close_to_tell": 1}, "on_each_pair's_order": {"agree": 1, "disagree": 0}, "mean_difference": -0.42, "mean_absolute_difference_as_percent_of_the_mean_size": 25.1, "mean_absolute_difference_in_changes_between_members_as_percent_of_their_mean_size": 24.6}, "RPBE against r²SCAN": {"on_each_member's_sign": {"agree": 1, "disagree": 0, "too_close_to_tell": 1}, "on_each_pair's_order": {"agree": 1, "disagree": 0}, "mean_difference": -0.025, "mean_absolute_difference_as_percent_of_the_mean_size": 7.5, "mean_absolute_difference_in_changes_between_members_as_percent_of_their_mean_size": 7.5}}}]}